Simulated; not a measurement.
{"title": "A surface atom desorbs with its end groups (the surface: bare rutile GeO₂(110); the earlier steps: 4 × HBr on one Ge; what leaves with it: Br₄; the atom: Ge)", "sort": "a surface atom desorbs with its end groups", "series": [{"series": "A surface atom desorbs with its end groups (the earlier steps: 4 × HBr on one cation; what leaves with it: Br₄)", "what_changes": "the surface and its site", "here": "bare rutile GeO₂(110); Ge"}, {"series": "A surface atom desorbs with its end groups (the surface: bare rutile GeO₂(110); the earlier steps: 4 × HX on one Ge; what leaves with it: X₄; the atom: Ge)", "what_changes": "the halogen X", "here": "Br"}], "method": "The structures were to be converged with r²SCAN+rVV10 on a slab, in VASP 6.6.1, after any search for them with a learned potential.", "no_result": "The step wasn't searched, since the GeBr₄ had already come off the surface in the last earlier step's product.", "run_times": ["search for the lowest product with the learned potential PET-MAD and D3(BJ), 6 runs (146 to 152 atoms): 343 to 724 s each on 16 vCPUs (AMD EPYC).", "r²SCAN+rVV10 relaxation in VASP, with the learned potential PET-MAD choosing the steps, 14 runs (144 to 152 atoms): 622 to 1,325 s each on 32 vCPUs (AMD EPYC, Intel Xeon).", "r²SCAN+rVV10 single point in VASP, after a rough start in RPBE, 14 runs (144 to 152 atoms): 521 to 1,783 s each on 32 vCPUs (AMD EPYC, Intel Xeon).", "r²SCAN+rVV10 relaxation of a molecule in VASP, with the learned potential PET-MAD choosing the steps (2 atoms): 61 s on 8 vCPUs (AMD EPYC).", "r²SCAN+rVV10 single point of a molecule in VASP, after a rough start in RPBE (2 atoms): 95 s on 8 vCPUs (AMD EPYC).", "relaxations with the learned potential PET-MAD and D3(BJ) (152 atoms): 543 s on 8 vCPUs (Intel Xeon)."]}